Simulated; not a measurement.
{"step": "MoBr4* → MoBr3* + Br*", "face": "hexagonal MoSi₂(10-11)", "method": "r²SCAN+rVV10 single points in two plane-wave PAW programs, our DFT code and VASP 6.6.1 (at 600 eV, mostly on its GW or hard potentials, with real-space projectors and from a rough start in RPBE), on a saddle and the minima on its two sides, as rev-vdW-DF2 made them from a learned potential's path. They share the slab of 60 atoms, the k-mesh and the smearing. Both values are without spin, so that they can be compared. rev-vdW-DF2 found no moment at the saddle, though r²SCAN may have a lower, magnetic state. The minima needn't be the lowest states of the reactants and products, and a star marks what is adsorbed. This tests the programs, and says nothing of the functional's own error.", "bonded": {"before": "Mo to 1 Mo and 3 Si; Br to 1 Mo; Br to 2 Si (×2)", "top": "Mo to 2 Mo and 3 Si; Br to 1 Mo; Br to 1 Si (×2)", "after": "Mo to 2 Mo and 3 Si; Br to 1 Mo; Br to 1 Si (×2)"}, "top_above_the_minimum_before_it_eV": {"our DFT code": 0.147, "VASP": 0.139, "difference": "0.008 eV, 5.6% of their mean size"}, "top_above_the_minimum_after_it_eV": {"our DFT code": -0.019, "VASP": -0.02, "difference": "0.001 eV, of values near zero"}, "run_times": ["r²SCAN+rVV10 single point on a slab in our DFT code, with a search for lower electronic states, 3 runs (65 atoms): 61 to 216 s each on 16 vCPUs (AMD EPYC, Intel Xeon)."]}